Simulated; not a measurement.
{"series": "On CoCl₂(10-14) with one added CoCl₂ unit, one Co atom takes 2 of a neutral base", "what_changes": "the ligand", "about": "These values are gathered from the members' own records, and the series may have further members that aren't given here. A pair of members is compared in the methods that have both. The methods disagree on it if two put it in opposite orders, each by more than any stated margin, and it's otherwise too close to tell if one is within that margin. Signs are counted likewise. A percentage is null where the mean size is within the margin. Agreement between methods doesn't show that they're right.", "quantities": [{"quantity": "the energy to take up the last ligand, in eV", "methods_and_checks": ["A model of a step in thermal atomic layer etching. Materials and reagents are varied systematically, so this pair needn't be a known or workable etch. Each value is the energy of its equation's right side less the left, so a large positive one is a very unfavourable step. What isn't in square brackets is a gas. Each gas is the one written molecule, though some would condense or form dimers, as those of Al and Ga do strongly. Plane-wave PAW DFT, with no zero-point terms. Learned potentials proposed the structures, r²SCAN+rVV10 converged them, and any other method is a single point on those. RPBE has no dispersion term, so can put a state that dispersion binds, as it does a large adsorbed molecule, far too high. This sort of step hasn't been checked against measurements on surfaces. With two or more ligands on the atom, one search alone can miss a far lower form. "], "members": [{"member": "CH₃CN", "note": "[Co with 1 CH₃CN] + CH₃CN → [Co with 2 CH₃CN]. It starts from a rebuilt surface, 0.15 eV below the prepared one in r²SCAN+rVV10, in which the Co atom has moved 2.9 Å and has 4 Cl as neighbours. With 1 CH₃CN, the Co atom has moved 3.8 Å from its place in the rebuilt surface. With 2 CH₃CN, a form with a ligand on a neighbouring atom may lie lower. With 2 CH₃CN, the Co atom has moved 4.0 Å from its place in the rebuilt surface. HSE06-D3(BJ) and rev-vdW-DF2 are less sure here.", "r²SCAN+rVV10": -0.73, "HSE06-D3(BJ)": -0.76, "rev-vdW-DF2": -0.55, "RPBE": 0.06, "ωB97M-V": -0.87}, {"member": "CO", "note": "[Co with 1 CO] + CO → [Co with 2 CO]. It starts from a rebuilt surface, 0.15 eV below the prepared one in r²SCAN+rVV10, in which the Co atom has moved 2.9 Å and has 4 Cl as neighbours. With 2 CO, a form with a ligand on a neighbouring atom may lie lower. The Co ion's spin changes, on which methods differ much. HSE06-D3(BJ) and rev-vdW-DF2 are less sure here.", "r²SCAN+rVV10": -0.95, "HSE06-D3(BJ)": -0.45, "rev-vdW-DF2": -1.24, "RPBE": -0.53}, {"member": "NH₃", "note": "[Co with 1 NH₃] + NH₃ → [Co with 2 NH₃]. It starts from a rebuilt surface, 0.15 eV below the prepared one in r²SCAN+rVV10, in which the Co atom has moved 2.9 Å and has 4 Cl as neighbours. With 2 NH₃, a form with a ligand on a neighbouring atom may lie lower. With 2 NH₃, the Co atom has moved 4.0 Å from its place in the rebuilt surface. HSE06-D3(BJ) and rev-vdW-DF2 are less sure here.", "r²SCAN+rVV10": -0.97, "HSE06-D3(BJ)": -0.96, "rev-vdW-DF2": -0.85, "RPBE": -0.2, "ωB97M-V": -1.05}, {"member": "NMe₃", "note": "[Co with 1 NMe₃] + NMe₃ → [Co with 2 NMe₃]. It starts from a rebuilt surface, 0.15 eV below the prepared one in r²SCAN+rVV10, in which the Co atom has moved 2.9 Å and has 4 Cl as neighbours. With 1 NMe₃, the Co atom has moved 3.8 Å from its place in the rebuilt surface. With 2 NMe₃, a form with a ligand on a neighbouring atom may lie lower. With 2 NMe₃, the Co atom has moved 7.2 Å from its place in the rebuilt surface, and is already partly removed. NMe₃ is trimethylamine. HSE06-D3(BJ) and rev-vdW-DF2 are less sure here.", "r²SCAN+rVV10": -0.58, "HSE06-D3(BJ)": -0.54, "rev-vdW-DF2": -0.42, "RPBE": 0.15, "ωB97M-V": -0.69}, {"member": "N₂H₄", "note": "[Co with 1 N₂H₄] + N₂H₄ → [Co with 2 N₂H₄]. It starts from a rebuilt surface, 0.15 eV below the prepared one in r²SCAN+rVV10, in which the Co atom has moved 2.9 Å and has 4 Cl as neighbours. With 1 N₂H₄, the Co atom has moved 3.9 Å from its place in the rebuilt surface. With 2 N₂H₄, the Co atom has moved 4.3 Å from its place in the rebuilt surface. HSE06-D3(BJ) and rev-vdW-DF2 are less sure here.", "r²SCAN+rVV10": -1.6, "HSE06-D3(BJ)": -1.48, "rev-vdW-DF2": -1.32, "RPBE": -0.49}, {"member": "PEt₃", "note": "[Co with 1 PEt₃] + PEt₃ → [Co with 2 PEt₃]. It starts from a rebuilt surface, 0.15 eV below the prepared one in r²SCAN+rVV10, in which the Co atom has moved 2.9 Å and has 4 Cl as neighbours. In r²SCAN+rVV10 another spin of the surface lies within 0.3 eV, which the other methods didn't calculate and may prefer. With 2 PEt₃, the Co atom has moved 3.9 Å from its place in the rebuilt surface, and is already partly removed. PEt₃ is triethylphosphine. HSE06-D3(BJ) and rev-vdW-DF2 are less sure here.", "r²SCAN+rVV10": -1.19, "HSE06-D3(BJ)": -1.19, "rev-vdW-DF2": -1.11, "ωB97M-V": -1.19}, {"member": "THF", "note": "[Co with 1 THF] + THF → [Co with 2 THF]. It starts from a rebuilt surface, 0.15 eV below the prepared one in r²SCAN+rVV10, in which the Co atom has moved 2.9 Å and has 4 Cl as neighbours. With 1 THF, the Co atom has moved 3.8 Å from its place in the rebuilt surface. With 2 THF, the Co atom has moved 5.7 Å from its place in the rebuilt surface. THF is tetrahydrofuran. HSE06-D3(BJ) and rev-vdW-DF2 are less sure here.", "r²SCAN+rVV10": -0.78, "HSE06-D3(BJ)": -0.7, "rev-vdW-DF2": -0.59, "ωB97M-V": -0.91}, {"member": "py", "note": "[Co with 1 py] + pyridine → [Co with 2 py]. It starts from a rebuilt surface, 0.15 eV below the prepared one in r²SCAN+rVV10, in which the Co atom has moved 2.9 Å and has 4 Cl as neighbours. With 2 py, a form with a ligand on a neighbouring atom may lie lower. py is pyridine. HSE06-D3(BJ) and rev-vdW-DF2 are less sure here.", "r²SCAN+rVV10": -0.82, "HSE06-D3(BJ)": -0.76, "rev-vdW-DF2": -0.7, "RPBE": -0.23, "ωB97M-V": -0.84}]}, {"quantity": "the energy for the atom to leave with its ligands, in eV", "methods_and_checks": ["A model of a step in thermal atomic layer etching. Materials and reagents are varied systematically, so this pair needn't be a known or workable etch. Each value is the energy of its equation's right side less the left, so a large positive one is a very unfavourable step. What isn't in square brackets is a gas. Each gas is the one written molecule, though some would condense or form dimers, as those of Al and Ga do strongly. Plane-wave PAW DFT, with no zero-point terms. Learned potentials proposed the structures, r²SCAN+rVV10 converged them, and any other method is a single point on those. RPBE has no dispersion term, so can put a state that dispersion binds, as it does a large adsorbed molecule, far too high. This sort of step hasn't been checked against measurements on surfaces. With two or more ligands on the atom, one search alone can miss a far lower form. "], "members": [{"member": "CH₃CN", "note": "[Co with 2 CH₃CN] → [vacancy] + CoCl₂(CH₃CN)₂. It starts from a rebuilt surface, 0.15 eV below the prepared one in r²SCAN+rVV10, in which the Co atom has moved 2.9 Å and has 4 Cl as neighbours. With 2 CH₃CN, a form with a ligand on a neighbouring atom may lie lower. With 2 CH₃CN, the Co atom has moved 4.0 Å from its place in the rebuilt surface. HSE06-D3(BJ) and rev-vdW-DF2 are less sure here.", "r²SCAN+rVV10": 1.85, "HSE06-D3(BJ)": 1.97, "rev-vdW-DF2": 1.51, "RPBE": -0.14, "ωB97M-V": 2.21}, {"member": "CO", "note": "[Co with 2 CO] → [vacancy] + CoCl₂(CO)₂. It starts from a rebuilt surface, 0.15 eV below the prepared one in r²SCAN+rVV10, in which the Co atom has moved 2.9 Å and has 4 Cl as neighbours. With 2 CO, a form with a ligand on a neighbouring atom may lie lower. In r²SCAN+rVV10 another spin of CoCl₂(CO)₂ lies within 0.3 eV, which the other methods didn't calculate and may prefer. HSE06-D3(BJ) and rev-vdW-DF2 are less sure here.", "r²SCAN+rVV10": 1.73, "HSE06-D3(BJ)": 1.55, "rev-vdW-DF2": 1.55, "RPBE": 0.18, "ωB97M-V": 1.6}, {"member": "NH₃", "note": "[Co with 2 NH₃] → [vacancy] + CoCl₂(NH₃)₂. It starts from a rebuilt surface, 0.15 eV below the prepared one in r²SCAN+rVV10, in which the Co atom has moved 2.9 Å and has 4 Cl as neighbours. With 2 NH₃, a form with a ligand on a neighbouring atom may lie lower. With 2 NH₃, the Co atom has moved 4.0 Å from its place in the rebuilt surface. In r²SCAN+rVV10 another spin of CoCl₂(NH₃)₂ lies within 0.3 eV, which the other methods didn't calculate and may prefer. HSE06-D3(BJ) and rev-vdW-DF2 are less sure here.", "r²SCAN+rVV10": 1.76, "HSE06-D3(BJ)": 1.71, "rev-vdW-DF2": 1.57, "RPBE": -0.05, "ωB97M-V": 1.86}, {"member": "NMe₃", "note": "[Co with 2 NMe₃] → [vacancy] + CoCl₂(NMe₃)₂. It starts from a rebuilt surface, 0.15 eV below the prepared one in r²SCAN+rVV10, in which the Co atom has moved 2.9 Å and has 4 Cl as neighbours. With 2 NMe₃, a form with a ligand on a neighbouring atom may lie lower. With 2 NMe₃, the Co atom has moved 7.2 Å from its place in the rebuilt surface, and is already partly removed. HSE06-D3(BJ) and rev-vdW-DF2 are less sure here.", "r²SCAN+rVV10": 1.38, "HSE06-D3(BJ)": 1.36, "rev-vdW-DF2": 1.17, "RPBE": -0.22, "ωB97M-V": 1.51}, {"member": "N₂H₄", "note": "[Co with 2 N₂H₄] → [vacancy] + CoCl₂(N₂H₄)₂. It starts from a rebuilt surface, 0.15 eV below the prepared one in r²SCAN+rVV10, in which the Co atom has moved 2.9 Å and has 4 Cl as neighbours. With 2 N₂H₄, the Co atom has moved 4.3 Å from its place in the rebuilt surface. In r²SCAN+rVV10 another spin of CoCl₂(N₂H₄)₂ lies within 0.3 eV, which the other methods didn't calculate and may prefer. HSE06-D3(BJ) and rev-vdW-DF2 are less sure here.", "r²SCAN+rVV10": 2.47, "HSE06-D3(BJ)": 2.44, "rev-vdW-DF2": 2.1, "RPBE": 0.35, "ωB97M-V": 2.65}, {"member": "PEt₃", "note": "[Co with 2 PEt₃] → [vacancy] + CoCl₂(PEt₃)₂. It starts from a rebuilt surface, 0.15 eV below the prepared one in r²SCAN+rVV10, in which the Co atom has moved 2.9 Å and has 4 Cl as neighbours. In r²SCAN+rVV10 another spin of the surface lies within 0.3 eV, which the other methods didn't calculate and may prefer. With 2 PEt₃, the Co atom has moved 3.9 Å from its place in the rebuilt surface, and is already partly removed. In r²SCAN+rVV10 another spin of CoCl₂(PEt₃)₂ lies within 0.3 eV, which the other methods didn't calculate and may prefer. HSE06-D3(BJ) and rev-vdW-DF2 are less sure here.", "r²SCAN+rVV10": 1.92, "HSE06-D3(BJ)": 2.03, "rev-vdW-DF2": 1.67, "RPBE": -0.2, "ωB97M-V": 2.16}, {"member": "THF", "note": "[Co with 2 THF] → [vacancy] + CoCl₂(THF)₂. It starts from a rebuilt surface, 0.15 eV below the prepared one in r²SCAN+rVV10, in which the Co atom has moved 2.9 Å and has 4 Cl as neighbours. With 2 THF, the Co atom has moved 5.7 Å from its place in the rebuilt surface. HSE06-D3(BJ) and rev-vdW-DF2 are less sure here.", "r²SCAN+rVV10": 1.85, "HSE06-D3(BJ)": 1.81, "rev-vdW-DF2": 1.62, "RPBE": -0.2, "ωB97M-V": 1.99}, {"member": "py", "note": "[Co with 2 py] → [vacancy] + CoCl₂(py)₂. It starts from a rebuilt surface, 0.15 eV below the prepared one in r²SCAN+rVV10, in which the Co atom has moved 2.9 Å and has 4 Cl as neighbours. With 2 py, a form with a ligand on a neighbouring atom may lie lower. HSE06-D3(BJ) and rev-vdW-DF2 are less sure here.", "r²SCAN+rVV10": 1.68, "HSE06-D3(BJ)": 1.66, "rev-vdW-DF2": 1.44, "RPBE": -0.15, "ωB97M-V": 1.81}], "agreement": {"margin": 0.03, "all methods but RPBE": {"on_each_member's_sign": {"agree": 8, "disagree": 0}, "on_each_pair's_order": {"agree": 22, "disagree": 5, "too_close_to_tell": 1}}, "all methods": {"on_each_member's_sign": {"agree": 2, "disagree": 6}, "on_each_pair's_order": {"agree": 12, "disagree": 12, "too_close_to_tell": 4}}, "HSE06-D3(BJ) against r²SCAN+rVV10": {"on_each_member's_sign": {"agree": 8, "disagree": 0}, "on_each_pair's_order": {"agree": 25, "disagree": 1, "too_close_to_tell": 2}, "mean_difference": -0.0138, "mean_absolute_difference_as_percent_of_the_mean_size": 3.9, "mean_absolute_difference_in_changes_between_members_as_percent_of_their_mean_size": 32.0}, "rev-vdW-DF2 against r²SCAN+rVV10": {"on_each_member's_sign": {"agree": 8, "disagree": 0}, "on_each_pair's_order": {"agree": 24, "disagree": 2, "too_close_to_tell": 2}, "mean_difference": -0.251, "mean_absolute_difference_as_percent_of_the_mean_size": 13.7, "mean_absolute_difference_in_changes_between_members_as_percent_of_their_mean_size": 23.8}, "ωB97M-V against r²SCAN+rVV10": {"on_each_member's_sign": {"agree": 8, "disagree": 0}, "on_each_pair's_order": {"agree": 24, "disagree": 2, "too_close_to_tell": 2}, "mean_difference": 0.144, "mean_absolute_difference_as_percent_of_the_mean_size": 9.6, "mean_absolute_difference_in_changes_between_members_as_percent_of_their_mean_size": 46.2}, "RPBE against r²SCAN+rVV10": {"on_each_member's_sign": {"agree": 2, "disagree": 6}, "on_each_pair's_order": {"agree": 13, "disagree": 9, "too_close_to_tell": 6}, "mean_difference": -1.88, "mean_absolute_difference_as_percent_of_the_mean_size": 102.9, "mean_absolute_difference_in_changes_between_members_as_percent_of_their_mean_size": 80.5}}}, {"quantity": "the energy of the whole removal from this site, in eV", "methods_and_checks": ["A model of a step in thermal atomic layer etching. Materials and reagents are varied systematically, so this pair needn't be a known or workable etch. Each value is the energy of its equation's right side less the left, so a large positive one is a very unfavourable step. What isn't in square brackets is a gas. Each gas is the one written molecule, though some would condense or form dimers, as those of Al and Ga do strongly. Plane-wave PAW DFT, with no zero-point terms. Learned potentials proposed the structures, r²SCAN+rVV10 converged them, and any other method is a single point on those. RPBE has no dispersion term, so can put a state that dispersion binds, as it does a large adsorbed molecule, far too high. This sort of step hasn't been checked against measurements on surfaces. With two or more ligands on the atom, one search alone can miss a far lower form. "], "members": [{"member": "CH₃CN", "note": "[surface] + 2 CH₃CN → [vacancy] + CoCl₂(CH₃CN)₂. It starts from a rebuilt surface, 0.15 eV below the prepared one in r²SCAN+rVV10, in which the Co atom has moved 2.9 Å and has 4 Cl as neighbours. HSE06-D3(BJ) and rev-vdW-DF2 are less sure here.", "r²SCAN+rVV10": -0.41, "HSE06-D3(BJ)": -0.37, "RPBE": -0.92, "ωB97M-V": -0.26}, {"member": "CO", "note": "[surface] + 2 CO → [vacancy] + CoCl₂(CO)₂. It starts from a rebuilt surface, 0.15 eV below the prepared one in r²SCAN+rVV10, in which the Co atom has moved 2.9 Å and has 4 Cl as neighbours. In r²SCAN+rVV10 another spin of CoCl₂(CO)₂ lies within 0.3 eV, which the other methods didn't calculate and may prefer. The Co ion's spin changes, on which methods differ much. HSE06-D3(BJ) and rev-vdW-DF2 are less sure here.", "r²SCAN+rVV10": -0.4, "HSE06-D3(BJ)": 0.19, "rev-vdW-DF2": -0.89, "RPBE": -1.3, "ωB97M-V": 0.52}, {"member": "NH₃", "note": "[surface] + 2 NH₃ → [vacancy] + CoCl₂(NH₃)₂. It starts from a rebuilt surface, 0.15 eV below the prepared one in r²SCAN+rVV10, in which the Co atom has moved 2.9 Å and has 4 Cl as neighbours. In r²SCAN+rVV10 another spin of CoCl₂(NH₃)₂ lies within 0.3 eV, which the other methods didn't calculate and may prefer. HSE06-D3(BJ) and rev-vdW-DF2 are less sure here.", "r²SCAN+rVV10": -0.79, "HSE06-D3(BJ)": -0.93, "rev-vdW-DF2": -0.6, "RPBE": -1.24, "ωB97M-V": -0.95}, {"member": "NMe₃", "note": "[surface] + 2 NMe₃ → [vacancy] + CoCl₂(NMe₃)₂. It starts from a rebuilt surface, 0.15 eV below the prepared one in r²SCAN+rVV10, in which the Co atom has moved 2.9 Å and has 4 Cl as neighbours. HSE06-D3(BJ) and rev-vdW-DF2 are less sure here.", "r²SCAN+rVV10": -1.2, "HSE06-D3(BJ)": -1.23, "rev-vdW-DF2": -0.96, "RPBE": -1.05, "ωB97M-V": -1.38}, {"member": "N₂H₄", "note": "[surface] + 2 N₂H₄ → [vacancy] + CoCl₂(N₂H₄)₂. It starts from a rebuilt surface, 0.15 eV below the prepared one in r²SCAN+rVV10, in which the Co atom has moved 2.9 Å and has 4 Cl as neighbours. In r²SCAN+rVV10 another spin of CoCl₂(N₂H₄)₂ lies within 0.3 eV, which the other methods didn't calculate and may prefer. HSE06-D3(BJ) and rev-vdW-DF2 are less sure here.", "r²SCAN+rVV10": -1.12, "HSE06-D3(BJ)": -1.12, "rev-vdW-DF2": -0.9, "RPBE": -1.36, "ωB97M-V": -1.16}, {"member": "PEt₃", "note": "[surface] + 2 PEt₃ → [vacancy] + CoCl₂(PEt₃)₂. It starts from a rebuilt surface, 0.15 eV below the prepared one in r²SCAN+rVV10, in which the Co atom has moved 2.9 Å and has 4 Cl as neighbours. In r²SCAN+rVV10 another spin of CoCl₂(PEt₃)₂ lies within 0.3 eV, which the other methods didn't calculate and may prefer. HSE06-D3(BJ) and rev-vdW-DF2 are less sure here.", "r²SCAN+rVV10": -1.68, "HSE06-D3(BJ)": -1.67, "rev-vdW-DF2": -1.59, "RPBE": -1.66, "ωB97M-V": -1.5}, {"member": "THF", "note": "[surface] + 2 THF → [vacancy] + CoCl₂(THF)₂. It starts from a rebuilt surface, 0.15 eV below the prepared one in r²SCAN+rVV10, in which the Co atom has moved 2.9 Å and has 4 Cl as neighbours. HSE06-D3(BJ) and rev-vdW-DF2 are less sure here.", "r²SCAN+rVV10": -0.55, "HSE06-D3(BJ)": -0.58, "RPBE": -0.49, "ωB97M-V": -0.76}, {"member": "py", "note": "[surface] + 2 pyridine → [vacancy] + CoCl₂(py)₂. It starts from a rebuilt surface, 0.15 eV below the prepared one in r²SCAN+rVV10, in which the Co atom has moved 2.9 Å and has 4 Cl as neighbours. HSE06-D3(BJ) and rev-vdW-DF2 are less sure here.", "r²SCAN+rVV10": -1.17, "HSE06-D3(BJ)": -1.24, "rev-vdW-DF2": -1.02, "RPBE": -1.36, "ωB97M-V": -1.24}]}, {"quantity": "the energy of the whole removal from the bulk crystal, in eV", "methods_and_checks": ["A model of a step in thermal atomic layer etching. Materials and reagents are varied systematically, so this pair needn't be a known or workable etch. Each value is the energy of its equation's right side less the left, so a large positive one is a very unfavourable step. What isn't in square brackets is a gas. Each gas is the one written molecule, though some would condense or form dimers, as those of Al and Ga do strongly. Plane-wave PAW DFT, with no zero-point terms. Learned potentials proposed the structures, r²SCAN+rVV10 converged them, and any other method is a single point on those. RPBE has no dispersion term, so can put a state that dispersion binds, as it does a large adsorbed molecule, far too high. This sort of step hasn't been checked against measurements on surfaces. With two or more ligands on the atom, one search alone can miss a far lower form. "], "members": [{"member": "CH₃CN", "note": "[Co's share of the crystal] + 2 CH₃CN → CoCl₂(CH₃CN)₂.", "r²SCAN+rVV10": 0.33, "HSE06-D3(BJ)": 0.6, "rev-vdW-DF2": 0.11, "RPBE": -0.52, "ωB97M-V": 0.78}, {"member": "CO", "note": "[Co's share of the crystal] + 2 CO → CoCl₂(CO)₂. In r²SCAN+rVV10 another spin of CoCl₂(CO)₂ lies within 0.3 eV, which the other methods didn't calculate and may prefer. The Co ion's spin changes, on which methods differ much.", "HSE06-D3(BJ)": 1.16, "rev-vdW-DF2": -0.44, "RPBE": -0.9, "ωB97M-V": 1.57}, {"member": "NH₃", "note": "[Co's share of the crystal] + 2 NH₃ → CoCl₂(NH₃)₂. In r²SCAN+rVV10 another spin of CoCl₂(NH₃)₂ lies within 0.3 eV, which the other methods didn't calculate and may prefer.", "r²SCAN+rVV10": -0.05, "HSE06-D3(BJ)": 0.04, "rev-vdW-DF2": -0.15, "RPBE": -0.84, "ωB97M-V": 0.1}, {"member": "NMe₃", "note": "[Co's share of the crystal] + 2 NMe₃ → CoCl₂(NMe₃)₂.", "r²SCAN+rVV10": -0.46, "HSE06-D3(BJ)": -0.26, "rev-vdW-DF2": -0.51, "RPBE": -0.65, "ωB97M-V": -0.33}, {"member": "N₂H₄", "note": "[Co's share of the crystal] + 2 N₂H₄ → CoCl₂(N₂H₄)₂. In r²SCAN+rVV10 another spin of CoCl₂(N₂H₄)₂ lies within 0.3 eV, which the other methods didn't calculate and may prefer.", "r²SCAN+rVV10": -0.37, "HSE06-D3(BJ)": -0.15, "rev-vdW-DF2": -0.46, "RPBE": -0.96, "ωB97M-V": -0.12}, {"member": "PEt₃", "note": "[Co's share of the crystal] + 2 PEt₃ → CoCl₂(PEt₃)₂. In r²SCAN+rVV10 another spin of CoCl₂(PEt₃)₂ lies within 0.3 eV, which the other methods didn't calculate and may prefer.", "r²SCAN+rVV10": -0.93, "HSE06-D3(BJ)": -0.7, "rev-vdW-DF2": -1.15, "RPBE": -1.26, "ωB97M-V": -0.46}, {"member": "THF", "note": "[Co's share of the crystal] + 2 THF → CoCl₂(THF)₂.", "r²SCAN+rVV10": 0.2, "HSE06-D3(BJ)": 0.39, "rev-vdW-DF2": 0.18, "RPBE": -0.09, "ωB97M-V": 0.28}, {"member": "py", "note": "[Co's share of the crystal] + 2 pyridine → CoCl₂(py)₂.", "r²SCAN+rVV10": -0.43, "rev-vdW-DF2": -0.57, "RPBE": -0.96, "ωB97M-V": -0.2}]}]}